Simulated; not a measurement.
{"reaction": "MoO2Cl2 + CH3SH → MoO2(CH3S)Cl + HCl", "what": "Protolysis in the gas: the CH3S of CH3SH takes the place of Cl on Mo, and that leaves with its H.", "about": "One reaction of two uncharged molecules in the gas. The first is a precursor for atomic layer or chemical vapour deposition, a fragment of one or the product of its earlier exchanges, and the other a co-reactant, etchant, by-product or radical that it may meet. Such reactions run where doses overlap, and are only analogues of those on a surface. The reaction was listed by rule, so the same pair may react faster in another way, and its molecules may never have been made. Each is taken as a monomer, though some, such as BH3 and many of Al's, dimerise. Formulas show which atoms are joined, and no multiple bonds.", "method": {"program": "PySCF 2.15.1, in Gaussian basis sets with density fitting. Elements beyond Kr have scalar-relativistic core potentials, and lighter ones no relativity.", "search": "The learned potential OrbMol-v2 searched each molecule's shapes, conformers and spins. It sought the path from random guesses with the bonds half made, and by drawing the free molecules together, and followed each saddle down on both sides. Isomers of one complex are taken to interconvert freely.", "structures": "The lowest few forms of each molecule and the lowest path's saddles were relaxed in ωB97X-D3(BJ), in def2-TZVP with def2-SVP on C and H. So were that path's intermediates, and the reactants' complex and the deepest one where the potential binds them by over 34 kJ/mol, in one whole spin. That functional also gave the harmonic vibrations (by finite differences), the dipoles, the Mayer bond orders and the Hirshfeld charges, whose free atoms are spherical, spin-restricted Hartree–Fock ones.", "energies": "Single points on those structures in def2-TZVPD, with no counterpoise correction. ωB97M-V is the main method, and each molecule has the spin that is lowest in it. Open shells are unrestricted, and so is a singlet saddle, pair's complex or molecule with a partly filled d shell, where ωB97X-D3(BJ) finds that lower. Those states were tested for stability only in that functional, from which the others start. The d⁰ molecules of Cr, Ru and Os were tested too, unless a doubt says otherwise, but are taken as open shells only where all four functionals prefer that by 8 kJ/mol or more, since exact exchange favours it. Other singlet molecules are restricted and untested. r²SCAN has no exact exchange, and usually puts barriers too low. Spin–orbit coupling is left out, but for the levels of free O, OH and halogen atoms, which are from separate first-order PBE0 runs in our DFT code.", "CCSD(T)": "On restricted Hartree–Fock orbitals with a frozen core, in def2-TZVPP, plus MP2's change on going to def2-QZVPP. It isn't extrapolated to a complete basis. Transition metals' outer s and p shells, and the d shells of Ga to Br and In to I, are correlated in these valence bases with no counterpoise correction, which overbinds their saddles and complexes (by up to 26 kJ/mol, or 39%, in a few tests in MP2).", "thermal_terms": "Ideal gases at 1 bar, of rigid rotors with unscaled harmonic vibrations, each in one conformer. The entropy of modes under about 100 cm⁻¹ is damped by Grimme's formula. All the methods share these terms.", "rates": "Transition-state theory from the free reactants over each saddle, with Eckart's tunnelling. That is in series with their meeting, as hard spheres 5 Å across, and with the products' parting, by detailed balance with such a meeting (or for a single product, with its falling apart at kT/h). They're forward rates, in the limit of high pressure, with any complex in a steady state. An error of 10 kJ/mol changes one eightfold at 300 °C. The shared entropies' error can be tenfold too, and isn't in the spread."}, "known_errors": ["Against measurements on small molecules, ωB97M-V missed three of our five marks. Its reaction enthalpies are off by 7 kJ/mol on average (8%) in 27 cases with no transition metal, which passed, and by 20 (24%) in 14 with one, which missed. Its 16 rates of abstraction are off threefold on average, which passed. Its 12 other rates are off twentyfold, and their changes between like cases by 106%, which missed. The worst are its only two of transition metals: Ti(NMe2)4 with NH3 is ten million times too slow, for no known reason, and Fe(CO)4 with H2, which changes spin, 20,000 times too fast. Its 20 activation energies are off by 7 kJ/mol (42%), which missed. In that order CCSD(T), which lacks that Ti case, is off by 6%, 16%, elevenfold, eightfold and 21%. Four more cases have no calculated rate. Nearly all the rates are of silanes and germanes, and none is of Mo, W, Ru, Rh or Ir, nor of an exchange between centres, a silylation, an addition to an oxo or a transfer of O.", "In 47 random cases with a rate, most of them small, a separate search from other random starts gave one over ten times higher in 1 (2%), by 300,000 times, and over ten times lower in 2.", "DFT refines only the potential's lowest saddle for a stage, unless that fails. "], "molecules": {"MoO2Cl2": {"spin": "singlet", "reacting_bonds": ["Mo–Cl 2.24 Å, order 1.00"], "charges_e": ["Mo +0.89"], "dipole_D": 1.02, "symmetry_number": 2}, "CH3SH": {"spin": "singlet", "reacting_bonds": ["H–S 1.34 Å, order 0.98"], "dipole_D": 1.59, "symmetry_number": 1}, "MoO2(CH3S)Cl": {"spin": "singlet", "reacting_bonds": ["Mo–S 2.28 Å, order 1.18"], "charges_e": ["Mo +0.83"], "dipole_D": 3.2, "symmetry_number": 1}, "HCl": {"spin": "singlet", "reacting_bonds": ["H–Cl 1.28 Å, order 0.99"], "dipole_D": 1.26, "symmetry_number": 1}}, "reaction_enthalpy_at_298_K_kJ_mol": {"ωB97M-V": 21.0, "PW6B95-D3(BJ)": 17.0, "PBE0-D3(BJ)": 14.8, "r²SCAN-D4": 17.3, "CCSD(T)": 17.0, "range": "6.2 kJ/mol, 36% of their mean size", "signs": "agree"}, "of_which_zero_point_kJ_mol": -4.1, "reaction_entropy_at_298_K_J_mol_K": -9.8, "ωB97M-V_reaction_free_energy_at_1_bar_kJ_mol": {"100 °C": 25.0, "200 °C": 26.5, "300 °C": 27.8, "400 °C": 29.2}, "paths": [{"whole_spin": "singlet", "tries": 192, "path": "The lowest found. A lower one may exist.", "stages": [{"saddle_between": "the reactants' complex and the products' complex, by descents in DFT", "imaginary_mode_cm-1": "365i", "enthalpy_over_the_free_reactants_at_298_K_kJ_mol": {"ωB97M-V": 57.1, "PW6B95-D3(BJ)": 52.1, "PBE0-D3(BJ)": 39.7, "r²SCAN-D4": 39.7, "CCSD(T)": 52.3, "range": "17.4 kJ/mol, 36% of their mean size", "signs": "agree"}, "of_which_zero_point_kJ_mol": -4.6, "entropy_at_298_K_J_mol_K": -164.3, "parting": ["Mo–Cl 2.74 Å, order 0.44", "H–S 1.76 Å, order 0.32"], "forming": ["Mo–S 2.44 Å, order 0.83", "H–Cl 1.44 Å, order 0.61"], "charge_on_the_first_reactants_atoms_e": -0.1, "structure_Å": "Mo 0.00 0.00 0.00; Cl -2.35 -0.82 1.15; Cl -1.13 1.98 0.08; O 0.97 -0.17 1.33; O 1.01 0.30 -1.28; C -1.28 -1.80 -2.24; H -0.55 -1.36 -2.94; H -1.71 -2.70 -2.69; H -2.09 -1.08 -2.04; S -0.43 -2.29 -0.71; H -1.73 -1.89 0.40"}], "lowest_complexes_found": [{"what": "the reactants' complex", "enthalpy_over_the_free_reactants_at_298_K_kJ_mol": {"ωB97M-V": -30.7, "PW6B95-D3(BJ)": -32.9, "PBE0-D3(BJ)": -36.9, "r²SCAN-D4": -34.9, "range": "6.2 kJ/mol, 18% of their mean size", "signs": "agree"}, "entropy_at_298_K_J_mol_K": -159.7, "parting": ["Mo–Cl 2.33 Å, order 0.89", "H–S 1.34 Å, order 0.95"], "forming": ["Mo–S 2.62 Å, order 0.54", "H–Cl 3.07 Å, order 0.00"], "charge_on_the_first_reactants_atoms_e": -0.29}]}], "rates": {"°C": [100, 200, 300, 400], "log10_rate_constant_cm3_per_molecule_and_s": {"ωB97M-V": [-23.0, -21.2, -20.0, -19.1], "PW6B95-D3(BJ)": [-22.3, -20.7, -19.5, -18.7], "PBE0-D3(BJ)": [-20.6, -19.3, -18.4, -17.8], "r²SCAN-D4": [-20.6, -19.3, -18.4, -17.8], "CCSD(T)": [-22.3, -20.7, -19.6, -18.7], "range": [2.4, 1.9, 1.6, 1.3]}, "ωB97M-V_log10_chance_per_collision": [-13.6, -11.8, -10.6, -9.8], "ωB97M-V_limited_at_300_°C_by": "a saddle", "ωB97M-V_tunnelling_factor_at_the_highest_saddle": [1.1, 1.1, 1.0, 1.0]}, "run_times": ["search over shapes, conformers and spins, with the learned potential OrbMol-v2, 4 runs (2 to 9 atoms): 10 to 32 s each on 4 vCPUs (AMD EPYC).", "ωB97X-D3(BJ) relaxations and vibrations, and single points in four functionals, in PySCF, 2 runs (5 to 9 atoms): 182 to 584 s each on 8 vCPUs (AMD EPYC, Intel Xeon).", "ωB97X-D3(BJ) relaxations and vibrations, and single points in four functionals, in PySCF, 2 runs (2 to 6 atoms): 8 to 39 s each on 4 vCPUs (AMD EPYC).", "search for a reaction's path, with the learned potential OrbMol-v2, 2 runs (11 atoms): 232 to 252 s each on 16 vCPUs (AMD EPYC, Intel Xeon).", "ωB97X-D3(BJ) saddle search and vibrations, and single points in four functionals, in PySCF (11 atoms): 2,340 s on 8 vCPUs (AMD EPYC).", "ωB97X-D3(BJ) relaxation of a complex, its vibrations, and single points in four functionals, in PySCF (11 atoms): 1,316 s on 8 vCPUs (AMD EPYC).", "CCSD(T) in a triple-zeta basis, and MP2 in that and a quadruple-zeta one, in PySCF, 2 runs (9 to 11 atoms): 1,001 to 1,854 s each on 16 vCPUs (AMD EPYC, Intel Xeon).", "CCSD(T) in a triple-zeta basis, and MP2 in that and a quadruple-zeta one, in PySCF (5 atoms): 304 s on 8 vCPUs (AMD EPYC).", "CCSD(T) in a triple-zeta basis, and MP2 in that and a quadruple-zeta one, in PySCF, 2 runs (2 to 6 atoms): 4 to 28 s each on 4 vCPUs (AMD EPYC)."]}